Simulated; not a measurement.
{"material": "Imma Zn₂SnO₄(100) [spinel (110)] on F-43m ScNiBi(110)", "family": "junctions of semiconductors and insulators", "design": {"substrate": "ScNiBi", "film": "Zn2SnO4", "fit": 1}, "method": "One abrupt interface between two stoichiometric slabs in vacuum, at 0 K, with the film strained to the substrate. Indices are on the axes of each space group's standard setting. Each crystal was relaxed beforehand in r²SCAN+rVV10 in VASP. The learned potential PET-MAD ranked its faces and endings, and with D3 chose the arrangement, and but for magnetic metals and some other magnets set the film's thinning and inner displacements and each slab's far face, which DFT holds as they are. r²SCAN+rVV10 in our DFT code (PAW, 480 eV, dipole correction) relaxed up to 6 Å on each side of the interface, and the same atoms of each slab alone, for up to three pairs of endings. The values are those of the pair with the highest work of separation less the cost of its two cuts, which is the potential's less what the bare slabs gain in DFT. Band edges are those of the unstrained bulk crystals in HSE06, plus any spin–orbit shift from r²SCAN in VASP, lined up by the atoms' potentials in each slab's middle, and followed to the interface along any field there.", "check_against_measurements": {"summary": "The valence offsets were compared with published measurements on 103 pairs, whatever face was measured, and the conduction offsets on 40, many of them derived from measured gaps. They were 0.91 and 0.93 eV off (root mean square). Half of the valence offsets were within 0.38 eV, but 19 missed by over 1 eV, and the worst by 3.9 eV. Sorted afterwards, those with a face that is said to be made neutral by a partly filled plane, or with a warning of a field, did no better than predicting no change, and those with a gap of over 6 eV were about 1.2 eV off. The work and the dipole are unchecked. About a fifth of the library was added after this comparison: most of its magnets, ordered alloys and semimetals, every crystal of over 24 atoms, and those with Pr, Nd or a noble gas.", "properties": {"valence offset": {"bar": "missed, with a mean error in a change of 0.92 eV, against a bar of 0.35 and 1.76 for predicting no change", "least_change_taken_as_resolved": "0.95 eV"}, "conduction offset": {"bar": "missed, with a mean error in a change of 0.70 eV, against a bar of 0.35 and 1.42 for predicting no change", "least_change_taken_as_resolved": "0.95 eV"}}}, "known_limit": "Our DFT code often warns that a k-mesh, which is shifted off Γ, lacks the crystal's symmetry. For 107 bulk crystals with that warning, the HSE06 gaps were within 0.1 eV of VASP's. Its effect on the slabs is untested.", "warnings": ["Spin–orbit coupling may close or invert ScNiBi's gap, which these edges don't allow for, so they may be out by a few tenths of an eV.", "Zn₂SnO₄ is a small ordered cell, which stands for a crystal whose mixed atoms are usually disordered. Its gap and band edges may differ from a random one's by a few tenths of an eV.", "Nothing tests how far the two crystals would react in time, or whether this interface could be grown. Other faces, endings or oxygen contents can give very different values."], "caution": "Some of these results are doubtful; see the notes after them.", "substrate": {"formula": "ScNiBi", "space_group": "F-43m", "lattice_lengths_A": [6.195, 6.195, 6.195], "face": "(110)", "cells_in_the_ending": 1, "outer_planes_before_relaxing": "ScNiBi, ScNiBi at 2.2 Å", "on_the_relaxed_bare_face": "each element's outermost atom lies at a depth of 0.0 Å for Bi, 0.4 Å for Sc and 0.4 Å for Ni", "hse06_gap_eV": 0.2, "r2scan_rvv10_gap_without_spin_orbit_coupling_eV": 0.26, "spin_orbit_coupling_included": true, "bare_ionisation_energy_eV": 3.84, "bare_electron_affinity_eV": 3.63}, "film": {"formula": "Zn2SnO4", "space_group": "Imma", "lattice_lengths_A": [5.984, 6.236, 8.66], "face": "(100)", "cells_in_the_ending": 1, "outer_planes_before_relaxing": "ZnSnO₂, Zn₂O₄ at 1.5 Å, Zn₂Sn₂O₄ at 3.0 Å (the cut goes through a plane of Zn₂Sn₂O₄, and leaves it partly filled, with ZnSnO₂)", "on_the_relaxed_bare_face": "each element's outermost atom lies at a depth of 0.0 Å for O, 0.7 Å for Sn and 0.9 Å for Zn", "note": "The lattice lengths are the unstrained crystal's, and the bare levels the strained film's.", "hse06_gap_eV": 2.82, "r2scan_rvv10_gap_without_spin_orbit_coupling_eV": 1.53, "spin_orbit_coupling_included": true, "bare_ionisation_energy_eV": 7.62, "bare_electron_affinity_eV": 4.8}, "fit": "1 cell of Zn₂SnO₄(100) on 2 of ScNiBi(110), with [010] along [001], in 54.3 Å² and 178 atoms; the film is strained by +1.2% and −0.7% in the plane and −0.3% along its normal", "values": {"valence_offset_eV": -2.38, "conduction_offset_eV": 0.23, "work_of_separation_J_per_m2": 2.17, "shortest_distance_across_A": 1.91, "interface_dipole_eV": 1.4, "alignment": "straddling (type I), with the lower conduction edge in ScNiBi and the higher valence edge in ScNiBi"}, "standard_errors": {"work_of_separation_J_per_m2": 0.16, "valence_offset_eV": 0.35, "conduction_offset_eV": 0.35, "interface_dipole_eV": 0.47}, "definitions": {"valence_offset_eV": "The film's valence edge less the substrate's.", "conduction_offset_eV": "The film's conduction edge less the substrate's.", "work_of_separation_J_per_m2": "The energy to part the interface into two relaxed slabs, with the film still strained.", "shortest_distance_across_A": "The shortest distance between an atom of the substrate and one of the film.", "interface_dipole_eV": "How far joining raises the film's levels against the substrate's, from where a common vacuum level puts them.", "standard_errors": "Rough allowances for tied endings, a field in a slab, charge in r²SCAN's bands or a semimetal's gap on the k-mesh. They aren't statistical, and leave out the method's own error."}, "search": ["the learned potential PET-MAD, with D3's dispersion, relaxed 30 placings of 2 pairs of endings, and has a work of separation of 2.17 J/m² for this one", "ScNiBi ends, before relaxing and in one cell of its face, in ScNiBi, ScNiBi at 2.2 Å", "Zn₂SnO₄ ends, before relaxing and in one cell of its face, in ZnSnO₂, Zn₂O₄ at 1.5 Å, Zn₂Sn₂O₄ at 3.0 Å (the cut goes through a plane of Zn₂Sn₂O₄, and leaves it partly filled, with ZnSnO₂)", "Zn₂SnO₄'s indices are on its ordered cell's axes, and its (100) is the (110) face of its parent spinel"], "other_endings": ["in the same DFT with Zn₂SnO₄ ending in ZnO₂, Zn₂Sn₂O₄ at 1.5 Å, Zn₂O₄ at 3.0 Å (the cut goes through a plane of Zn₂O₄, and leaves it partly filled, with ZnO₂), which ranks 0.20 J/m² behind: valence offset −3.09 eV, conduction offset −0.48 eV, dipole +0.46 eV and work of separation 1.85 J/m², with a bare ionisation energy of 7.38 eV for Zn₂SnO₄ and O–Ni nearest across (its joined cell's furthest atom, of Zn, moved 1.20 Å; less sure, for a field in a slab, charge in r²SCAN's own bands and a rearranged joined cell)", "another pair of endings ties with the first, in this ranking or in the potential's alone, so its values could have come first"], "bonding": "shortest distance across 1.91 Å (O–Sc, the film's atom first); contacts within 1.17 times their covalent radii and 0.7 Å of both atoms' shortest: O–Sc 3.7 per nm² at 1.91–1.93 Å, Sn–Ni 1.8 per nm² at 2.50 Å, Zn–Ni 1.8 per nm² at 2.86 Å", "structure": {"cell_A": [[0.0, 6.195, 0.0], [-8.761, 0.0, 0.0], [0.0, 0.0, 61.44]], "symbols": "Sc Ni Bi Sc Ni Bi Sc Ni Bi Sc Ni Bi Sc Ni Bi Sc Ni Bi Sc Ni Bi Sc Ni Bi Sc Ni Bi Sc Ni Bi Sc Ni Bi Sc Ni Bi Sc Ni Bi Sc Ni Bi Sc Ni Bi Sc Ni Bi Sc Ni Bi Sc Ni Bi Sc Ni Bi Sc Ni Bi Sc Ni Bi Sc Ni Bi Zn Sn O O O O Zn Zn O O Zn Zn Sn Sn O O O O O O Zn Zn O O Zn Zn Sn Sn O O O O O O Zn Zn O O Zn Zn Sn Sn O O O O O O Zn Zn O O Zn Zn Sn Sn O O O O O O Zn Zn O O Zn Zn Sn Sn O O O O O O Zn Zn O O Zn Zn Sn Sn O O O O O O Zn Zn O O Zn Zn Sn Sn O O O O O O Zn Zn O O Zn Sn O O", "substrate_atoms": 66, "positions_from_the_learned_potential_A": [[-4.38, 0.11, 6.84], [-2.19, 1.65, 6.91], [-8.76, 3.16, 6.53], [-2.19, 3.09, 8.85], [-4.38, 4.64, 8.9], [-2.19, 6.18, 8.93], [-4.38, 0.0, 11.1], [-2.19, 1.55, 11.11], [-4.38, 3.1, 11.09], [-2.19, 3.1, 13.27], [-4.38, 4.65, 13.27], [-2.19, 0.0, 13.27], [-0.0, 0.0, 15.46], [-2.19, 1.55, 15.46], [-4.38, 3.1, 15.46], [-2.19, 3.1, 17.65], [-0.0, 4.65, 17.65], [-2.19, 0.0, 17.65], [-4.38, 0.0, 19.84], [-2.19, 1.55, 19.84], [-0.0, 3.1, 19.84], [-2.19, 3.1, 22.03], [-4.38, 4.65, 22.03], [-2.19, 0.0, 22.03], [-4.38, 0.0, 24.23], [-2.19, 1.54, 24.19], [-4.38, 3.1, 24.21], [-2.19, 3.09, 26.43], [-4.38, 4.63, 26.37], [-2.2, 6.17, 26.39], [-4.43, 0.13, 28.74], [-2.19, 1.53, 28.47], [-4.34, 3.19, 28.65], [-0.0, 0.11, 6.84], [-6.57, 1.65, 6.91], [-4.38, 3.16, 6.53], [-6.57, 3.09, 8.85], [-8.76, 4.64, 8.9], [-6.57, 6.18, 8.93], [-8.76, 0.0, 11.1], [-6.57, 1.55, 11.11], [-8.76, 3.1, 11.09], [-6.57, 3.1, 13.27], [0.0, 4.65, 13.27], [-6.57, 0.0, 13.27], [-4.38, 0.0, 15.46], [-6.57, 1.55, 15.46], [0.0, 3.1, 15.46], [-6.57, 3.1, 17.65], [-4.38, 4.65, 17.65], [-6.57, 0.0, 17.65], [0.0, 0.0, 19.84], [-6.57, 1.55, 19.84], [-4.38, 3.1, 19.84], [-6.57, 3.1, 22.03], [0.0, 4.65, 22.03], [-6.57, 0.0, 22.03], [-8.76, 0.0, 24.24], [-6.57, 1.54, 24.2], [-0.0, 3.1, 24.22], [-6.56, 3.1, 26.43], [-0.0, 4.62, 26.39], [-6.57, 6.16, 26.42], [-8.74, 0.06, 28.7], [-6.56, 1.72, 28.4], [-0.04, 3.12, 28.65], [-5.44, 4.18, 54.16], [-2.24, 3.63, 54.32], [-0.44, 4.16, 54.78], [-4.11, 3.25, 54.91], [-2.36, 5.14, 53.05], [-2.29, 2.02, 53.15], [-0.3, 5.12, 53.09], [-4.19, 1.9, 52.88], [-6.64, 4.99, 53.06], [-6.31, 1.99, 52.99], [-1.03, 1.95, 51.67], [-3.46, 5.04, 51.51], [-6.59, 0.41, 51.7], [-6.66, 3.46, 51.56], [-4.56, 0.46, 51.55], [-8.63, 0.31, 51.74], [-4.59, 3.44, 51.54], [-8.68, 3.6, 51.62], [-6.63, 1.9, 50.19], [-6.65, 5.07, 50.24], [-4.46, 1.94, 50.07], [-0.02, 5.06, 50.11], [-2.25, 1.94, 50.02], [-2.18, 5.05, 49.99], [-5.36, 5.03, 48.62], [-7.85, 1.95, 48.62], [-2.23, 3.49, 48.62], [-2.23, 0.4, 48.62], [-0.18, 3.59, 48.62], [-4.27, 3.39, 48.62], [-0.18, 0.3, 48.62], [-4.27, 0.5, 48.62], [-2.21, 5.04, 47.21], [-2.24, 1.95, 47.21], [-0.04, 5.04, 47.13], [-4.42, 1.95, 47.13], [-6.62, 5.04, 47.04], [-6.59, 1.94, 47.04], [-0.98, 1.94, 45.64], [-3.47, 5.05, 45.64], [-6.61, 0.4, 45.64], [-6.61, 3.49, 45.64], [-4.56, 0.5, 45.64], [-8.65, 0.3, 45.63], [-4.56, 3.4, 45.63], [-8.66, 3.59, 45.64], [-6.59, 1.94, 44.23], [-6.62, 5.04, 44.23], [-4.42, 1.95, 44.14], [-0.04, 5.04, 44.14], [-2.24, 1.95, 44.06], [-2.21, 5.04, 44.06], [-5.36, 5.03, 42.65], [-7.85, 1.95, 42.65], [-2.23, 3.49, 42.65], [-2.23, 0.4, 42.65], [-0.18, 3.59, 42.65], [-4.27, 3.39, 42.65], [-0.18, 0.3, 42.65], [-4.27, 0.5, 42.65], [-2.21, 5.04, 41.25], [-2.24, 1.95, 41.25], [-0.04, 5.04, 41.16], [-4.42, 1.95, 41.16], [-6.62, 5.04, 41.07], [-6.59, 1.94, 41.08], [-0.98, 1.94, 39.67], [-3.47, 5.05, 39.67], [-6.61, 0.4, 39.67], [-6.61, 3.49, 39.67], [-4.56, 0.5, 39.67], [-8.65, 0.3, 39.67], [-4.56, 3.4, 39.67], [-8.66, 3.59, 39.67], [-6.59, 1.94, 38.27], [-6.62, 5.04, 38.27], [-4.42, 1.95, 38.18], [-0.04, 5.04, 38.18], [-2.24, 1.95, 38.09], [-2.21, 5.04, 38.09], [-5.36, 5.03, 36.69], [-7.85, 1.95, 36.69], [-2.23, 3.49, 36.69], [-2.23, 0.4, 36.69], [-0.18, 3.59, 36.69], [-4.27, 3.39, 36.69], [-0.18, 0.3, 36.69], [-4.27, 0.5, 36.69], [-2.2, 5.03, 35.28], [-2.26, 1.95, 35.29], [-0.04, 5.02, 35.22], [-4.42, 1.97, 35.23], [-6.65, 4.97, 35.14], [-6.59, 2.0, 35.12], [-1.05, 1.94, 33.65], [-3.39, 5.04, 33.61], [-6.6, 0.38, 33.85], [-6.6, 3.49, 33.61], [-4.55, 0.44, 33.81], [-8.66, 0.34, 33.77], [-4.56, 3.43, 33.64], [-8.66, 3.56, 33.6], [-6.41, 1.84, 32.33], [-6.73, 5.12, 32.37], [-4.27, 1.87, 32.4], [-0.2, 5.09, 32.34], [-2.34, 1.89, 32.16], [-2.14, 5.19, 32.09], [-6.6, 0.38, 30.93], [-2.22, 0.48, 30.77], [-8.5, 6.18, 30.6], [-4.67, 0.39, 30.62]], "relaxed_positions_A": [[-4.38, 0.11, 6.84], [-2.19, 1.65, 6.91], [-8.76, 3.16, 6.53], [-2.19, 3.09, 8.85], [-4.38, 4.64, 8.9], [-2.19, 6.18, 8.93], [-4.38, 0.0, 11.1], [-2.19, 1.55, 11.11], [-4.38, 3.1, 11.09], [-2.19, 3.1, 13.27], [-4.38, 4.65, 13.27], [-2.19, 0.0, 13.27], [0.0, 0.0, 15.46], [-2.19, 1.55, 15.46], [-4.38, 3.1, 15.46], [-2.19, 3.1, 17.65], [0.0, 4.65, 17.65], [-2.19, 0.0, 17.65], [-4.38, 0.0, 19.84], [-2.19, 1.55, 19.84], [0.0, 3.1, 19.84], [-2.19, 3.1, 22.03], [-4.38, 4.65, 22.03], [-2.19, 0.0, 22.03], [-4.38, 0.02, 24.23], [-2.19, 1.56, 24.2], [-4.38, 3.11, 24.22], [-2.2, 3.13, 26.45], [-4.38, 4.67, 26.4], [-2.19, 6.2, 26.38], [-4.42, 0.16, 28.66], [-2.18, 1.55, 28.52], [-4.34, 3.2, 28.69], [-0.0, 0.11, 6.84], [-6.57, 1.65, 6.91], [-4.38, 3.16, 6.53], [-6.57, 3.09, 8.85], [-8.76, 4.64, 8.9], [-6.57, 6.18, 8.93], [-8.76, 0.0, 11.1], [-6.57, 1.55, 11.11], [-8.76, 3.1, 11.09], [-6.57, 3.1, 13.27], [0.0, 4.65, 13.27], [-6.57, 0.0, 13.27], [-4.38, 0.0, 15.46], [-6.57, 1.55, 15.46], [0.0, 3.1, 15.46], [-6.57, 3.1, 17.65], [-4.38, 4.65, 17.65], [-6.57, 0.0, 17.65], [0.0, 0.0, 19.84], [-6.57, 1.55, 19.84], [-4.38, 3.1, 19.84], [-6.57, 3.1, 22.03], [0.0, 4.65, 22.03], [-6.57, 0.0, 22.03], [-8.76, 0.01, 24.23], [-6.57, 1.56, 24.21], [-0.0, 3.11, 24.23], [-6.56, 3.14, 26.45], [-0.01, 4.66, 26.42], [-6.57, 6.2, 26.41], [-8.74, 0.09, 28.67], [-6.56, 1.74, 28.44], [-0.04, 3.11, 28.66], [-5.44, 4.15, 54.13], [-2.24, 3.6, 54.29], [-0.44, 4.12, 54.75], [-4.11, 3.22, 54.88], [-2.36, 5.11, 53.02], [-2.29, 1.98, 53.12], [-0.3, 5.09, 53.06], [-4.19, 1.86, 52.86], [-6.64, 4.96, 53.03], [-6.31, 1.96, 52.96], [-1.03, 1.92, 51.65], [-3.46, 5.01, 51.48], [-6.59, 0.38, 51.67], [-6.66, 3.43, 51.54], [-4.56, 0.43, 51.53], [-8.63, 0.28, 51.72], [-4.59, 3.41, 51.52], [-8.68, 3.57, 51.59], [-6.63, 1.87, 50.17], [-6.65, 5.04, 50.21], [-4.46, 1.91, 50.04], [-0.02, 5.03, 50.09], [-2.25, 1.91, 49.99], [-2.18, 5.01, 49.96], [-5.36, 5.0, 48.59], [-7.85, 1.92, 48.59], [-2.23, 3.46, 48.59], [-2.23, 0.36, 48.59], [-0.18, 3.56, 48.59], [-4.27, 3.36, 48.59], [-0.18, 0.27, 48.59], [-4.27, 0.46, 48.59], [-2.21, 5.01, 47.19], [-2.24, 1.91, 47.19], [-0.04, 5.01, 47.1], [-4.42, 1.91, 47.1], [-6.62, 5.01, 47.01], [-6.59, 1.91, 47.01], [-0.98, 1.9, 45.61], [-3.47, 5.02, 45.61], [-6.61, 0.36, 45.61], [-6.61, 3.46, 45.61], [-4.56, 0.46, 45.61], [-8.65, 0.26, 45.61], [-4.56, 3.36, 45.61], [-8.66, 3.56, 45.61], [-6.59, 1.91, 44.2], [-6.62, 5.01, 44.2], [-4.42, 1.91, 44.12], [-0.04, 5.01, 44.12], [-2.24, 1.92, 44.03], [-2.21, 5.01, 44.03], [-5.36, 5.0, 42.63], [-7.85, 1.92, 42.63], [-2.23, 3.46, 42.63], [-2.23, 0.36, 42.63], [-0.18, 3.56, 42.63], [-4.27, 3.36, 42.62], [-0.18, 0.27, 42.63], [-4.27, 0.46, 42.63], [-2.21, 5.01, 41.22], [-2.24, 1.91, 41.22], [-0.04, 5.01, 41.13], [-4.42, 1.91, 41.14], [-6.62, 5.01, 41.05], [-6.59, 1.91, 41.05], [-0.98, 1.9, 39.64], [-3.47, 5.02, 39.64], [-6.61, 0.36, 39.64], [-6.61, 3.46, 39.64], [-4.56, 0.46, 39.65], [-8.65, 0.26, 39.64], [-4.56, 3.36, 39.64], [-8.66, 3.56, 39.64], [-6.59, 1.91, 38.24], [-6.62, 5.01, 38.24], [-4.42, 1.91, 38.15], [-0.04, 5.01, 38.15], [-2.24, 1.92, 38.07], [-2.21, 5.01, 38.07], [-5.36, 5.0, 36.66], [-7.85, 1.92, 36.66], [-2.23, 3.46, 36.66], [-2.23, 0.36, 36.66], [-0.18, 3.56, 36.66], [-4.27, 3.36, 36.66], [-0.18, 0.27, 36.66], [-4.27, 0.46, 36.66], [-2.19, 5.0, 35.26], [-2.25, 1.92, 35.27], [-0.03, 4.99, 35.18], [-4.43, 1.94, 35.2], [-6.65, 4.94, 35.11], [-6.59, 1.97, 35.09], [-1.06, 1.91, 33.62], [-3.39, 5.01, 33.59], [-6.6, 0.35, 33.83], [-6.61, 3.45, 33.58], [-4.55, 0.41, 33.79], [-8.65, 0.3, 33.73], [-4.56, 3.4, 33.63], [-8.66, 3.52, 33.57], [-6.4, 1.8, 32.3], [-6.71, 5.08, 32.35], [-4.27, 1.85, 32.39], [-0.2, 5.05, 32.31], [-2.35, 1.85, 32.13], [-2.15, 5.14, 32.06], [-6.57, 0.28, 30.89], [-2.27, 0.43, 30.76], [-8.46, 6.07, 30.55], [-4.64, 0.35, 30.58]], "largest_force_eV_per_A": 0.045}, "notes_on_the_results": {"warnings": ["Zn₂SnO₄'s bare levels, and so the dipole, are those of its partly filled plane, and may be far from a real surface's. So may the line-up, where the crystals hardly bond.", "The joined cell has next to no gap in r²SCAN, so the offsets depend on how the states there are filled.", "The joined cell has rearranged, moving an atom of Zn in Zn₂SnO₄ by 2.1 Å, and another search could end elsewhere."]}, "run_times": ["structure search with the learned potential PET-MAD and D3 (178 atoms): 690 s on 16 vCPUs (AMD EPYC).", "r²SCAN+rVV10 potentials and edges of a bulk crystal in our DFT code, 2 runs (3 to 14 atoms): 10 s each on 16 vCPUs (AMD EPYC).", "HSE06 band edges of a bulk crystal in our DFT code, 2 runs (3 to 14 atoms): 7 to 15 s each on 16 vCPUs (AMD EPYC).", "r²SCAN+rVV10 relaxation of a slab in our DFT code, 5 runs (66 to 178 atoms): 184 to 1,206 s each on 16 vCPUs (AMD EPYC, Intel Xeon).", "r²SCAN+rVV10 single point of a slab in our DFT code, 2 runs (178 atoms): 214 to 244 s each on 60 vCPUs (AMD EPYC).", "r²SCAN+rVV10 single point of a slab in our DFT code, 3 runs (66 to 112 atoms): 120 to 234 s each on 16 vCPUs (AMD EPYC, Intel Xeon)."]}